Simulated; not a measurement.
{"material": "amorphous Al₄₁Sr₃₀Si₂₉ oxide", "family": "silicate, aluminate and oxynitride glasses", "design": {"Al": 41, "Mg": 0, "Sr": 30, "La": 0, "Y": 0, "Sc": 0, "Ta": 0, "Ti": 0, "nitrogen": 0}, "nominal_atomic_percent": {"Al": 16.43, "Sr": 12.02, "Si": 11.62, "O": 59.92}, "method": "One small cell of this glass, which a learned potential quenched from the melt. r²SCAN in the DFT code relaxed the atoms without spin, in a cell whose volume the potential had set, and HSE06 was run on the result. A gap lies between a cell's highest filled and lowest empty levels at Γ, so tail and defect states count. The formation energy is from the elements' crystals and O₂ and N₂ molecules, with no correction. The quench is many orders of magnitude faster than any real melt's, and the glass has no hydrogen or pores, so a deposited film may be denser or lighter. This composition may crystallise or unmix when it is really melted.", "check_against_measurements": "None of these values has been checked against measurements.", "atoms_in_the_cell": {"Al": 14, "O": 49, "Si": 9, "Sr": 10}, "shows_crystalline_order": false, "formation_energy_ev_per_atom": -3.182, "r2scan_gap_ev": 3.951, "hse06_gap_ev": 4.98, "relaxation": {"converged": true, "steps": 7, "energy_change_ev": -0.075, "largest_force_left_ev_per_angstrom": 0.03}, "structure_from_the_learned_potential": {"cubic_cell_side_angstrom": 10.547, "positions_angstrom": {"Al": [[0.523, 8.953, 2.317], [10.104, 2.679, 1.324], [3.413, 5.824, 1.886], [3.046, 8.416, 7.17], [4.774, 2.771, 1.222], [7.255, 4.927, 6.036], [7.638, 2.437, 9.902], [3.829, 4.883, 9.602], [10.541, 1.6, 9.126], [0.184, 5.851, 1.729], [8.359, 9.576, 5.487], [4.454, 6.328, 5.045], [0.5, 4.521, 9.581], [1.99, 0.876, 0.827]], "O": [[7.047, 0.132, 2.407], [0.893, 8.407, 3.957], [4.874, 2.846, 2.924], [1.485, 7.812, 6.615], [6.214, 3.574, 6.382], [8.99, 2.109, 2.571], [9.524, 0.862, 7.874], [8.52, 9.3, 9.161], [4.172, 4.494, 0.782], [3.637, 7.375, 1.015], [3.827, 4.622, 5.998], [0.492, 3.144, 8.487], [4.202, 0.306, 4.506], [10.232, 6.499, 5.384], [8.647, 4.306, 5.221], [4.414, 3.66, 8.467], [10.049, 5.767, 8.762], [7.8, 6.526, 10.002], [1.236, 0.576, 9.785], [9.586, 5.393, 2.996], [5.234, 8.938, 10.043], [6.318, 6.004, 4.98], [7.095, 1.082, 8.926], [8.035, 4.005, 9.261], [2.114, 5.166, 9.389], [6.947, 6.997, 2.452], [7.711, 5.856, 7.434], [0.632, 4.158, 4.898], [6.353, 2.777, 0.459], [0.031, 7.565, 1.251], [1.953, 1.477, 5.373], [4.692, 6.406, 9.361], [3.289, 10.141, 6.933], [3.712, 1.415, 0.662], [7.643, 8.249, 4.71], [5.048, 7.916, 4.079], [9.595, 9.969, 2.256], [1.882, 9.885, 1.692], [7.399, 10.033, 6.892], [9.319, 1.952, 10.424], [9.922, 9.1, 6.041], [4.276, 1.931, 6.563], [4.188, 7.275, 6.545], [1.168, 2.182, 1.658], [8.549, 0.503, 4.523], [10.225, 4.406, 0.649], [2.907, 8.299, 8.986], [1.771, 5.346, 2.019], [3.807, 5.677, 3.564]], "Si": [[6.556, 7.359, 3.956], [4.084, 7.774, 10.036], [3.327, 0.762, 5.76], [4.657, 3.52, 6.86], [8.549, 0.536, 2.846], [9.91, 5.108, 4.556], [0.365, 8.01, 5.415], [8.157, 0.028, 8.248], [8.41, 5.532, 8.887]], "Sr": [[6.392, 7.788, 7.979], [1.597, 5.273, 6.907], [0.37, 8.434, 9.333], [7.728, 8.667, 0.849], [2.569, 3.371, 3.606], [4.524, 0.74, 8.974], [7.321, 4.952, 1.346], [6.148, 1.699, 4.457], [4.28, 9.586, 2.469], [10.227, 2.02, 5.744]]}}, "structure_relaxed_by_dft": {"cubic_cell_side_angstrom": 10.547, "positions_angstrom": {"Al": [[0.513, 8.96, 2.329], [10.086, 2.691, 1.325], [3.396, 5.822, 1.876], [3.063, 8.399, 7.166], [4.752, 2.746, 1.204], [7.274, 4.933, 6.037], [7.629, 2.44, 9.891], [3.831, 4.881, 9.6], [10.521, 1.595, 9.135], [0.168, 5.869, 1.743], [8.352, 9.581, 5.476], [4.459, 6.297, 5.027], [0.509, 4.526, 9.598], [1.961, 0.863, 0.809]], "O": [[7.058, 0.152, 2.388], [0.886, 8.367, 3.945], [4.853, 2.818, 2.901], [1.497, 7.838, 6.596], [6.239, 3.584, 6.408], [8.99, 2.124, 2.584], [9.511, 0.898, 7.849], [8.565, 9.336, 9.176], [4.16, 4.485, 0.777], [3.638, 7.369, 0.998], [3.837, 4.575, 5.973], [0.513, 3.133, 8.536], [4.177, 0.316, 4.496], [10.239, 6.492, 5.424], [8.661, 4.302, 5.223], [4.407, 3.652, 8.463], [10.059, 5.766, 8.774], [7.79, 6.547, 9.979], [1.172, 0.512, 9.79], [9.591, 5.444, 3.034], [5.252, 8.923, 10.032], [6.328, 5.994, 4.97], [7.093, 1.071, 8.915], [8.034, 4.018, 9.266], [2.12, 5.177, 9.385], [6.906, 7.027, 2.438], [7.747, 5.873, 7.427], [0.641, 4.159, 4.901], [6.329, 2.759, 0.435], [0.014, 7.583, 1.247], [1.96, 1.482, 5.46], [4.716, 6.394, 9.356], [3.341, 10.124, 6.946], [3.682, 1.402, 0.619], [7.639, 8.266, 4.677], [5.03, 7.898, 4.114], [9.605, 9.997, 2.282], [1.877, 9.877, 1.688], [7.405, 10.007, 6.904], [9.298, 1.945, 10.432], [9.914, 9.112, 6.023], [4.334, 1.915, 6.559], [4.161, 7.214, 6.547], [1.154, 2.184, 1.624], [8.524, 0.524, 4.533], [10.204, 4.425, 0.663], [2.93, 8.287, 8.976], [1.755, 5.357, 2.022], [3.839, 5.64, 3.536]], "Si": [[6.539, 7.364, 3.955], [4.108, 7.758, 10.028], [3.343, 0.756, 5.784], [4.676, 3.51, 6.865], [8.547, 0.553, 2.854], [9.925, 5.112, 4.575], [0.359, 8.007, 5.419], [8.172, 0.033, 8.238], [8.424, 5.54, 8.888]], "Sr": [[6.41, 7.784, 7.971], [1.627, 5.293, 6.899], [0.424, 8.503, 9.403], [7.741, 8.7, 0.86], [2.58, 3.374, 3.609], [4.552, 0.717, 8.977], [7.22, 4.986, 1.311], [6.132, 1.71, 4.432], [4.235, 9.549, 2.502], [10.239, 2.02, 5.726]]}}, "run_times": ["a learned potential's quench at 7 K/ps in LAMMPS, 4 melts to a run, 4 runs (399 to 402 atoms): 3,981 to 4,744 s each on 4 vCPUs (AMD EPYC).", "a learned potential's quench of 6 small cells in LAMMPS (82 atoms): 264 s on 4 vCPUs (AMD EPYC).", "r²SCAN relaxation, 5 runs (78 to 82 atoms): 28 to 59 s each on 16 vCPUs (Intel Xeon).", "r²SCAN single point, 5 runs (78 to 82 atoms): 12 to 19 s each on 16 vCPUs (Intel Xeon).", "HSE06 single point, 5 runs (78 to 82 atoms): 28 to 37 s each on 16 vCPUs (Intel Xeon)."]}